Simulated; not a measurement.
{"material": "amorphous Si₇₅Ta₁₆La₉ oxide", "family": "silicate, aluminate and oxynitride glasses", "design": {"Al": 0, "Mg": 0, "Sr": 0, "La": 9, "Y": 0, "Sc": 0, "Ta": 16, "Ti": 0, "nitrogen": 0}, "nominal_atomic_percent": {"Si": 24.71, "Ta": 5.27, "La": 2.96, "O": 67.05}, "method": "One small cell of this glass, which a learned potential quenched from the melt. r²SCAN in the DFT code relaxed the atoms without spin, in a cell whose volume the potential had set, and HSE06 was run on the result. A gap lies between a cell's highest filled and lowest empty levels at Γ, so tail and defect states count. The formation energy is from the elements' crystals and O₂ and N₂ molecules, with no correction. The quench is many orders of magnitude faster than any real melt's, and the glass has no hydrogen or pores, so a deposited film may be denser or lighter. This composition may crystallise or unmix when it is really melted.", "check_against_measurements": "None of these values has been checked against measurements.", "atoms_in_the_cell": {"La": 2, "O": 53, "Si": 20, "Ta": 4}, "shows_crystalline_order": false, "formation_energy_ev_per_atom": -3.007, "r2scan_gap_ev": 4.432, "hse06_gap_ev": 5.58, "relaxation": {"converged": true, "steps": 9, "energy_change_ev": -0.161, "largest_force_left_ev_per_angstrom": 0.053}, "structure_from_the_learned_potential": {"cubic_cell_side_angstrom": 10.709, "positions_angstrom": {"La": [[4.913, 3.53, 2.039], [2.042, 1.06, 0.854]], "O": [[2.185, 8.576, 6.344], [0.168, 0.293, 2.653], [7.272, 5.544, 10.486], [2.144, 4.785, 10.03], [3.831, 3.547, 8.273], [2.059, 1.855, 7.351], [6.271, 0.659, 4.605], [10.268, 8.122, 6.829], [3.554, 2.707, 0.127], [2.509, 6.884, 8.348], [9.805, 1.309, 0.63], [8.542, 7.091, 8.598], [6.211, 5.27, 6.233], [9.154, 3.538, 10.21], [5.982, 9.928, 2.329], [0.194, 8.17, 9.323], [4.577, 1.793, 6.398], [8.288, 0.357, 2.804], [0.181, 9.361, 4.697], [6.825, 0.412, 7.139], [1.793, 0.294, 9.48], [8.709, 4.561, 5.457], [8.832, 9.703, 8.37], [4.207, 6.942, 6.146], [5.608, 5.98, 1.68], [3.556, 0.186, 2.168], [2.012, 7.112, 0.707], [9.962, 8.562, 2.181], [2.698, 3.291, 2.839], [7.971, 1.237, 9.397], [4.775, 4.845, 10.333], [10.484, 1.749, 8.755], [4.353, 9.666, 0.068], [10.671, 5.448, 8.804], [4.441, 4.981, 4.224], [6.269, 1.878, 2.25], [4.243, 8.777, 8.136], [7.505, 4.823, 3.048], [6.991, 2.763, 6.048], [2.349, 6.297, 3.24], [2.82, 3.79, 5.84], [7.978, 4.41, 7.95], [6.162, 6.877, 4.163], [0.515, 4.357, 4.379], [9.917, 6.029, 2.919], [7.816, 7.266, 2.025], [4.035, 8.168, 2.17], [5.412, 7.414, 10.049], [1.712, 8.853, 2.678], [0.565, 10.543, 7.05], [9.566, 2.684, 2.906], [9.861, 6.415, 0.356], [6.409, 9.769, 9.289]], "Si": [[9.423, 7.078, 1.765], [9.609, 8.271, 8.321], [4.492, 9.676, 1.72], [7.521, 10.636, 8.527], [9.537, 1.188, 2.248], [5.785, 6.035, 0.03], [0.66, 9.154, 6.238], [5.207, 6.035, 5.216], [6.804, 6.282, 2.791], [2.535, 7.539, 2.197], [0.278, 9.401, 3.103], [3.339, 2.726, 6.955], [6.665, 0.531, 3.017], [1.065, 0.886, 8.189], [7.446, 4.254, 6.451], [6.131, 1.394, 6.052], [3.301, 7.783, 7.232], [9.335, 1.981, 9.885], [3.493, 3.959, 9.801], [5.08, 8.917, 9.53]], "Ta": [[2.39, 4.552, 4.127], [8.846, 5.309, 9.398], [1.233, 6.539, 9.733], [9.395, 4.41, 3.726]]}}, "structure_relaxed_by_dft": {"cubic_cell_side_angstrom": 10.709, "positions_angstrom": {"La": [[4.878, 3.507, 1.993], [1.999, 1.0, 0.765]], "O": [[2.212, 8.623, 6.331], [0.136, 0.296, 2.653], [7.267, 5.577, 10.479], [2.2, 4.846, 9.993], [3.858, 3.569, 8.252], [2.124, 1.788, 7.457], [6.263, 0.689, 4.624], [10.301, 8.097, 6.785], [3.488, 2.698, 0.103], [2.52, 6.918, 8.312], [9.762, 1.308, 0.655], [8.571, 7.065, 8.553], [6.21, 5.278, 6.222], [9.154, 3.518, 10.158], [5.963, 9.952, 2.361], [0.198, 8.152, 9.273], [4.597, 1.776, 6.43], [8.264, 0.364, 2.833], [0.196, 9.372, 4.686], [6.822, 0.389, 7.152], [1.805, 0.103, 9.471], [8.708, 4.581, 5.464], [8.856, 9.682, 8.303], [4.225, 6.98, 6.161], [5.592, 5.963, 1.694], [3.55, 0.231, 2.13], [2.012, 7.18, 0.683], [9.946, 8.55, 2.193], [2.679, 3.352, 2.873], [8.003, 1.191, 9.376], [4.804, 4.783, 10.375], [10.565, 1.685, 8.856], [4.389, 9.676, 0.071], [10.688, 5.466, 8.846], [4.389, 5.026, 4.28], [6.264, 1.906, 2.278], [4.258, 8.82, 8.14], [7.516, 4.846, 3.073], [6.998, 2.77, 6.092], [2.323, 6.302, 3.19], [2.786, 3.681, 5.82], [7.996, 4.446, 7.952], [6.142, 6.897, 4.157], [0.503, 4.393, 4.377], [9.892, 6.023, 2.906], [7.785, 7.276, 2.027], [4.023, 8.195, 2.172], [5.356, 7.382, 10.042], [1.705, 8.891, 2.645], [0.551, 10.536, 7.046], [9.534, 2.693, 2.908], [9.808, 6.438, 0.347], [6.47, 9.695, 9.304]], "Si": [[9.385, 7.083, 1.768], [9.622, 8.246, 8.262], [4.485, 9.703, 1.725], [7.543, 10.595, 8.512], [9.51, 1.194, 2.264], [5.774, 6.025, 0.044], [0.673, 9.158, 6.219], [5.211, 6.069, 5.227], [6.786, 6.281, 2.799], [2.52, 7.563, 2.18], [0.266, 9.411, 3.092], [3.352, 2.694, 6.975], [6.645, 0.554, 3.041], [1.097, 0.802, 8.223], [7.448, 4.272, 6.46], [6.144, 1.396, 6.082], [3.318, 7.838, 7.229], [9.344, 1.952, 9.887], [3.503, 3.952, 9.783], [5.094, 8.906, 9.538]], "Ta": [[2.395, 4.576, 4.159], [8.86, 5.326, 9.42], [1.258, 6.569, 9.701], [9.403, 4.414, 3.745]]}}, "run_times": ["a learned potential's quench at 7 K/ps in LAMMPS, 4 melts to a run, 4 runs (398 to 400 atoms): 2,519 to 2,548 s each on 4 vCPUs (Intel Xeon).", "a learned potential's quench of 6 small cells in LAMMPS (79 atoms): 148 s on 4 vCPUs (Intel Xeon).", "r²SCAN relaxation, 6 runs (79 to 82 atoms): 47 to 91 s each on 16 vCPUs (AMD EPYC, Intel Xeon).", "r²SCAN single point, 6 runs (79 to 82 atoms): 8 to 14 s each on 16 vCPUs (AMD EPYC, Intel Xeon).", "HSE06 single point, 6 runs (79 to 82 atoms): 11 to 41 s each on 16 vCPUs (AMD EPYC, Intel Xeon)."]}